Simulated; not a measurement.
{"formula": "CoPt3Ge4", "space_group": "Pm", "property": "magnetic ground state among collinear orders", "method": {"name": "r²SCAN", "program": "dft", "known_error": "On metals of V to Ni other than oxides and halides in our tests, it told rightly whether a magnet has a net moment or is an antiferromagnet in 82 of 96, made strong magnets' net moments 14% too large on average, and gave moments to 13 of 22 that have no magnetic order. Its competing phases and elements may have used any of our builds. Put on one zero, their energies agreed within 0.13 meV per atom in nine of ten, but about one magnetic run in fifty ended in another state."}, "notes": ["The moments are spins alone, and a site's is that within a sphere whose radius is about 0.4 of its atom's shortest bond.", "The values with spin–orbit coupling rest on a further run, with no atom moved and the spins started along c. All the others leave it out.", "Plain r²SCAN's moments in the antiferromagnetic metals that we tested were about right where the measured ones are large, but 1 to 2 μB too high where those are about 2 μB or less. Plain r²SCAN also gives moments, small or large, to many metals that have no magnetic order."], "caution": "Some of these results are doubtful; see the notes after them.", "structure": {"cell": {"a": 5.558, "b": 3.651, "c": 6.143, "beta": 90.07}, "sites": [["Co", "1a", 0, 0, 0], ["Pt", "1a", 0.4971, 0, 0.0944], ["Pt", "1b", -0.0006, 0.5, 0.6107], ["Pt", "1b", 0.4961, 0.5, 0.4895], ["Ge", "1a", 0.3053, 0, 0.72], ["Ge", "1a", 0.8231, 0, 0.3712], ["Ge", "1b", 0.1762, 0.5, 0.2001], ["Ge", "1b", 0.7061, 0.5, 0.8968]], "relaxed_in": "r²SCAN", "starting_structure": "a guess, made by putting other elements into another crystal's structure, and relaxing or resizing it with learned potentials"}, "values": {"magnetic_order": "antiferromagnetic", "kind_of_order_is_decided_in_this_method": true, "net_moment_μB_per_formula_unit": 0.0, "site_moments_μB": {"Co": [0.96, -0.96]}, "with_spin_orbit": {"sizes_of_spin_moments_μB": {"Co": 0.97}}, "without_it_on_the_same_k_points": {"sizes_of_spin_moments_μB": {"Co": 0.97}}, "list_of_orders": [{"order": "the ground state's order (spins opposed in all of the Co–Co pairs at 3.66 Å and none at 6.13 Å)", "energy_meV_per_magnetic_atom": -12.2}, {"order": "spins opposed in none of the Co–Co pairs at 3.66 Å and all at 6.13 Å (0.7 μB on Co)", "energy_meV_per_magnetic_atom": -5.2}, {"order": "spins opposed in half of the Co–Co pairs at 3.66 Å and all at 6.13 Å", "energy_meV_per_magnetic_atom": -5.0}, {"order": "spins opposed in all of the Co–Co pairs at 3.66 Å and all at 6.13 Å", "energy_meV_per_magnetic_atom": -3.6}, {"order": "parallel spins (0.7 μB on Co)", "energy_meV_per_magnetic_atom": 0}]}, "ground_state": {"method": "r²SCAN", "program": "dft", "energy_above_hull_meV_per_atom": 0}, "notes_on_the_results": {"notes": ["By their coarse meshes of k-points, the list's energies can be several meV off.", "Spins are opposed in all of the Co–Co pairs at 3.65 Å. The spins form alternating (010) layers, 3.7 Å apart.", "This is the lowest state found from 13 collinear starts. The list's distances and energies, per Co, are from rougher runs with fewer k-points, on the structure relaxed from parallel spins. With the two compared states relaxed and with the full k-points, this state lies 14.9 meV per Co below parallel spins. The list leaves out further states, from −3.0 up."]}}